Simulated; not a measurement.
{"reaction": "PtCl2(CO)2 + HI → PtHCl2I(CO)2", "what": "Oxidative addition in the gas: the metal inserts into the I–H bond of HI.", "about": "One reaction of two uncharged molecules in the gas. The first is a precursor for atomic layer or chemical vapour deposition, a fragment of one or the product of its earlier exchanges, and the other a co-reactant, etchant, by-product or radical that it may meet. Such reactions run where doses overlap, and are only analogues of those on a surface. The reaction was listed by rule, so the same pair may react faster in another way, and its molecules may never have been made. Each is taken as a monomer, though some, such as BH3 and many of Al's, dimerise. Formulas show which atoms are joined, and no multiple bonds.", "method": {"program": "PySCF 2.15.1, in Gaussian basis sets with density fitting. Elements beyond Kr have scalar-relativistic core potentials, and lighter ones no relativity.", "search": "The learned potential OrbMol-v2 searched each molecule's shapes, conformers and spins. It sought the path from random guesses with the bonds half made, and by drawing the free molecules together, and followed each saddle down on both sides. Isomers of one complex are taken to interconvert freely.", "structures": "The lowest few forms of each molecule and the lowest path's saddles were relaxed in ωB97X-D3(BJ), in def2-TZVP with def2-SVP on C and H. So were that path's intermediates, and the reactants' complex and the deepest one where the potential binds them by over 34 kJ/mol, in one whole spin. That functional also gave the harmonic vibrations (by finite differences), the dipoles, the Mayer bond orders and the Hirshfeld charges, whose free atoms are spherical, spin-restricted Hartree–Fock ones.", "energies": "Single points on those structures in def2-TZVPD, with no counterpoise correction. ωB97M-V is the main method, and each molecule has the spin that is lowest in it. Open shells are unrestricted, and so is a singlet saddle, pair's complex or molecule with a partly filled d shell, where ωB97X-D3(BJ) finds that lower. Those states were tested for stability only in that functional, from which the others start. The d⁰ molecules of Cr, Ru and Os were tested too, unless a doubt says otherwise, but are taken as open shells only where all four functionals prefer that by 8 kJ/mol or more, since exact exchange favours it. Other singlet molecules are restricted and untested. r²SCAN has no exact exchange, and usually puts barriers too low. Spin–orbit coupling is left out, but for the levels of free O, OH and halogen atoms, which are from separate first-order PBE0 runs in our DFT code.", "CCSD(T)": "On restricted Hartree–Fock orbitals with a frozen core, in def2-TZVPP, plus MP2's change on going to def2-QZVPP. It isn't extrapolated to a complete basis. Transition metals' outer s and p shells, and the d shells of Ga to Br and In to I, are correlated in these valence bases with no counterpoise correction, which overbinds their saddles and complexes (by up to 26 kJ/mol, or 39%, in a few tests in MP2).", "thermal_terms": "Ideal gases at 1 bar, of rigid rotors with unscaled harmonic vibrations, each in one conformer. The entropy of modes under about 100 cm⁻¹ is damped by Grimme's formula. All the methods share these terms.", "rates": "Transition-state theory from the free reactants over each saddle, with Eckart's tunnelling. That is in series with their meeting, as hard spheres 5 Å across, and with the products' parting, by detailed balance with such a meeting (or for a single product, with its falling apart at kT/h). They're forward rates, in the limit of high pressure, with any complex in a steady state. An error of 10 kJ/mol changes one eightfold at 300 °C. The shared entropies' error can be tenfold too, and isn't in the spread."}, "known_errors": ["Against measurements on small molecules, ωB97M-V missed three of our five marks. Its reaction enthalpies are off by 7 kJ/mol on average (8%) in 27 cases with no transition metal, which passed, and by 20 (24%) in 14 with one, which missed. Its 16 rates of abstraction are off threefold on average, which passed. Its 12 other rates are off twentyfold, and their changes between like cases by 106%, which missed. The worst are its only two of transition metals: Ti(NMe2)4 with NH3 is ten million times too slow, for no known reason, and Fe(CO)4 with H2, which changes spin, 20,000 times too fast. Its 20 activation energies are off by 7 kJ/mol (42%), which missed. In that order CCSD(T), which lacks that Ti case, is off by 6%, 16%, elevenfold, eightfold and 21%. Four more cases have no calculated rate. Nearly all the rates are of silanes and germanes, and none is of Mo, W, Ru, Rh or Ir, nor of an exchange between centres, a silylation, an addition to an oxo or a transfer of O.", "In 47 random cases with a rate, most of them small, a separate search from other random starts gave one over ten times higher in 1 (2%), by 300,000 times, and over ten times lower in 2.", "DFT refines only the potential's lowest saddle for a stage, unless that fails. "], "molecules": {"PtCl2(CO)2": {"spin": "singlet", "charges_e": ["Pt +0.33"], "dipole_D": 5.68, "symmetry_number": 2}, "HI": {"spin": "singlet", "reacting_bonds": ["I–H 1.61 Å, order 0.99"], "charges_e": ["I -0.06"], "dipole_D": 0.51, "symmetry_number": 1}, "PtHCl2I(CO)2": {"search": "This form is from a further search, which made its ligands change places. It's 9 kJ/mol under the first search's in ωB97M-V, from which the path was sought.", "spin": "singlet", "reacting_bonds": ["Pt–I 2.61 Å, order 0.77", "Pt–H 1.54 Å, order 0.81"], "charges_e": ["Pt +0.41"], "dipole_D": 4.44, "symmetry_number": 1}}, "the_parted_bond_in_the_product": "I–H 2.95 Å, order 0.02", "reaction_enthalpy_at_298_K_kJ_mol": {"ωB97M-V": 62.4, "PW6B95-D3(BJ)": 68.7, "PBE0-D3(BJ)": 64.8, "r²SCAN-D4": 64.8, "CCSD(T)": 52.7, "range": "16.0 kJ/mol, 26% of their mean size", "signs": "agree"}, "of_which_zero_point_kJ_mol": 9.8, "reaction_entropy_at_298_K_J_mol_K": -133.2, "ωB97M-V_reaction_free_energy_at_1_bar_kJ_mol": {"100 °C": 112.7, "200 °C": 126.9, "300 °C": 141.0, "400 °C": 155.2}, "paths": [{"whole_spin": "singlet", "tries": 192, "path": "The lowest found. A lower one may exist.", "stages": [{"saddle_between": "the reactants' complex and the product, by descents in DFT", "imaginary_mode_cm-1": "340i", "enthalpy_over_the_free_reactants_at_298_K_kJ_mol": {"ωB97M-V": 110.7, "PW6B95-D3(BJ)": 115.7, "PBE0-D3(BJ)": 112.8, "r²SCAN-D4": 116.2, "CCSD(T)": 106.2, "range": "10.0 kJ/mol, 9% of their mean size", "signs": "agree"}, "of_which_zero_point_kJ_mol": -2.0, "entropy_at_298_K_J_mol_K": -135.4, "parting": ["I–H 1.84 Å, order 0.60"], "forming": ["Pt–I 2.72 Å, order 0.51", "Pt–H 1.72 Å, order 0.37"], "charge_on_the_first_reactants_atoms_e": -0.01, "structure_Å": "Pt 0.00 0.00 0.00; C 0.47 -1.77 -0.60; O 0.74 -2.81 -0.96; C -0.03 0.47 2.10; O -0.04 0.72 3.20; Cl 2.24 0.59 -0.12; Cl -2.22 -0.67 0.11; I -0.73 2.45 -0.94; H -0.29 0.75 -1.52"}]}], "rates": {"°C": [100, 200, 300, 400], "log10_rate_constant_cm3_per_molecule_and_s": {"ωB97M-V": [-29.0, -25.7, -23.5, -21.9], "PW6B95-D3(BJ)": [-29.7, -26.2, -23.9, -22.3], "PBE0-D3(BJ)": [-29.3, -25.9, -23.6, -22.0], "r²SCAN-D4": [-29.8, -26.3, -24.0, -22.3], "CCSD(T)": [-28.4, -25.2, -23.0, -21.5], "range": [1.4, 1.1, 1.0, 0.8]}, "ωB97M-V_log10_chance_per_collision": [-19.4, -16.1, -13.9, -12.4], "ωB97M-V_limited_at_300_°C_by": "a saddle", "ωB97M-V_tunnelling_factor_at_the_highest_saddle": [1.1, 1.0, 1.0, 1.0]}, "doubts": ["A single product has to lose its energy in collisions, so at a reactor's low pressure the rate can be far lower, or the product may fall apart in another way."], "run_times": ["search over shapes, conformers and spins, with the learned potential OrbMol-v2, 3 runs (2 to 9 atoms): 7 to 47 s each on 4 vCPUs (AMD EPYC, Intel Xeon).", "ωB97X-D3(BJ) relaxations and vibrations, and single points in four functionals, in PySCF, 3 runs (7 to 9 atoms): 530 to 2,332 s each on 16 vCPUs (AMD EPYC).", "ωB97X-D3(BJ) relaxations and vibrations, and single points in four functionals, in PySCF (2 atoms): 11 s on 4 vCPUs (AMD EPYC).", "ωB97X-D3(BJ) relaxations and vibrations, and single points in four functionals, in PySCF (9 atoms): 2,581 s on 8 vCPUs (Intel Xeon).", "search for a reaction's path, with the learned potential OrbMol-v2, 2 runs (9 atoms): 162 to 290 s each on 16 vCPUs (AMD EPYC).", "ωB97X-D3(BJ) saddle search and vibrations, and single points in four functionals, in PySCF (9 atoms): 2,767 s on 8 vCPUs (AMD EPYC).", "CCSD(T) in a triple-zeta basis, and MP2 in that and a quadruple-zeta one, in PySCF, 3 runs (7 to 9 atoms): 822 to 4,772 s each on 16 vCPUs (AMD EPYC).", "CCSD(T) in a triple-zeta basis, and MP2 in that and a quadruple-zeta one, in PySCF (2 atoms): 5 s on 4 vCPUs (AMD EPYC).", "search for forms with the ligands in other places, with the learned potential OrbMol-v2 (9 atoms): 22 s on 4 vCPUs (Intel Xeon)."]}